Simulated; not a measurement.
{"material": "amorphous Si₄₇La₄₄Mg₉ oxynitride with 18% N", "family": "silicate, aluminate and oxynitride glasses", "design": {"Al": 0, "Mg": 9, "Sr": 0, "La": 44, "Y": 0, "Sc": 0, "Ta": 0, "Ti": 0, "nitrogen": 18}, "nominal_atomic_percent": {"Si": 18.43, "La": 17.25, "Mg": 3.53, "O": 49.85, "N": 10.94}, "method": "One small cell of this glass, which a learned potential quenched from the melt. r²SCAN in the DFT code relaxed the atoms without spin, in a cell whose volume the potential had set, and HSE06 was run on the result. A gap lies between a cell's highest filled and lowest empty levels at Γ, so tail and defect states count. The formation energy is from the elements' crystals and O₂ and N₂ molecules, with no correction. The quench is many orders of magnitude faster than any real melt's, and the glass has no hydrogen or pores, so a deposited film may be denser or lighter. This composition may crystallise, unmix or lose nitrogen when it is really melted.", "check_against_measurements": "None of these values has been checked against measurements.", "atoms_in_the_cell": {"La": 13, "Mg": 3, "N": 9, "O": 39, "Si": 15}, "shows_crystalline_order": false, "formation_energy_ev_per_atom": -2.892, "r2scan_gap_ev": 3.458, "hse06_gap_ev": 4.46, "relaxation": {"converged": true, "steps": 14, "energy_change_ev": -0.178, "largest_force_left_ev_per_angstrom": 0.05}, "structure_from_the_learned_potential": {"cubic_cell_side_angstrom": 10.396, "positions_angstrom": {"La": [[5.353, 3.574, 4.727], [2.031, 9.594, 1.258], [9.08, 9.437, 3.115], [5.401, 9.875, 3.988], [7.138, 1.84, 1.609], [2.534, 7.834, 4.442], [7.256, 2.813, 8.401], [1.577, 1.424, 4.524], [9.762, 6.695, 6.393], [2.758, 4.672, 7.381], [2.801, 8.338, 7.995], [0.428, 3.492, 0.209], [6.834, 9.371, 8.236]], "Mg": [[5.336, 8.612, 0.927], [5.215, 5.193, 0.439], [7.679, 6.325, 10.157]], "N": [[8.125, 3.779, 3.245], [10.306, 8.719, 8.015], [8.432, 0.181, 6.697], [1.294, 5.525, 1.858], [2.949, 9.914, 5.604], [6.839, 6.825, 6.762], [1.566, 7.621, 10.065], [2.344, 2.975, 2.151], [3.035, 0.787, 8.243]], "O": [[2.126, 4.976, 9.725], [9.803, 9.107, 0.224], [1.799, 6.633, 6.76], [1.262, 2.941, 8.284], [9.48, 2.07, 4.979], [7.313, 8.313, 4.463], [9.474, 6.57, 9.456], [4.23, 9.482, 9.851], [6.869, 5.569, 1.44], [0.939, 0.101, 3.017], [6.654, 7.974, 9.969], [7.5, 0.783, 4.061], [0.676, 0.699, 6.963], [9.249, 4.568, 5.755], [0.507, 3.732, 3.781], [6.368, 5.193, 9.058], [0.532, 6.386, 4.336], [5.609, 1.369, 9.306], [4.315, 6.586, 8.066], [8.976, 6.384, 2.592], [7.059, 2.469, 6.028], [0.591, 0.869, 9.689], [4.844, 7.539, 4.961], [5.291, 0.098, 6.765], [9.328, 0.959, 1.388], [6.521, 9.988, 1.89], [3.635, 2.179, 5.947], [3.792, 6.455, 0.821], [3.816, 8.917, 2.522], [3.023, 4.748, 4.177], [6.678, 5.808, 4.109], [4.701, 1.779, 3.015], [0.622, 8.045, 2.451], [8.201, 0.612, 9.445], [3.474, 1.307, 0.531], [10.227, 9.047, 5.362], [5.02, 3.382, 1.09], [8.636, 3.321, 10.136], [5.195, 4.532, 6.846]], "Si": [[3.869, 2.436, 1.73], [1.394, 1.348, 8.276], [1.917, 4.335, 3.052], [10.353, 7.929, 9.514], [9.954, 9.832, 6.777], [8.074, 1.3, 5.5], [9.5, 0.307, 10.313], [5.741, 5.88, 7.669], [3.773, 0.649, 6.58], [7.67, 5.359, 2.823], [9.361, 3.649, 4.437], [4.179, 0.698, 9.559], [6.415, 7.131, 5.132], [2.243, 6.205, 0.414], [0.213, 6.534, 2.767]]}}, "structure_relaxed_by_dft": {"cubic_cell_side_angstrom": 10.396, "positions_angstrom": {"La": [[5.234, 3.627, 4.684], [2.082, 9.595, 1.256], [9.096, 9.398, 3.09], [5.438, 9.868, 3.999], [7.101, 1.792, 1.53], [2.621, 7.728, 4.408], [7.302, 2.673, 8.285], [1.529, 1.336, 4.579], [9.702, 6.75, 6.341], [2.711, 4.686, 7.453], [2.835, 8.351, 7.972], [0.312, 3.494, 0.26], [6.85, 9.248, 8.253]], "Mg": [[5.359, 8.593, 0.912], [5.195, 5.209, 0.461], [7.663, 6.245, 10.12]], "N": [[8.334, 3.844, 3.107], [10.053, 8.716, 8.022], [8.388, 0.364, 6.73], [1.274, 5.515, 1.858], [2.97, 9.868, 5.639], [6.84, 6.791, 6.795], [1.531, 7.64, 10.025], [2.356, 2.945, 2.204], [3.028, 0.814, 8.275]], "O": [[2.096, 4.962, 9.749], [9.756, 9.081, 0.271], [1.783, 6.639, 6.759], [1.204, 2.933, 8.342], [9.498, 2.113, 4.946], [7.41, 8.278, 4.544], [9.465, 6.534, 9.517], [4.32, 9.505, 9.803], [6.872, 5.58, 1.444], [0.931, 0.09, 2.987], [6.645, 7.89, 9.981], [7.571, 0.738, 3.996], [0.673, 0.68, 7.03], [9.232, 4.601, 5.729], [0.632, 3.777, 3.917], [6.333, 5.127, 9.047], [0.51, 6.427, 4.337], [5.616, 1.465, 9.394], [4.31, 6.575, 8.079], [8.976, 6.512, 2.567], [6.994, 2.513, 5.852], [0.579, 0.84, 9.723], [4.919, 7.53, 4.928], [5.272, 0.072, 6.873], [9.346, 1.002, 1.375], [6.554, 9.943, 1.874], [3.628, 2.144, 5.931], [3.755, 6.495, 0.796], [3.851, 8.907, 2.508], [3.087, 4.894, 4.085], [6.754, 5.777, 4.116], [4.731, 1.743, 3.013], [0.713, 8.042, 2.448], [8.172, 0.561, 9.497], [3.516, 1.265, 0.578], [10.168, 9.169, 5.38], [4.992, 3.415, 1.14], [8.594, 3.337, 10.028], [5.115, 4.533, 6.825]], "Si": [[3.872, 2.422, 1.754], [1.382, 1.345, 8.33], [1.955, 4.335, 3.052], [10.289, 7.923, 9.52], [9.862, 9.907, 6.813], [8.07, 1.365, 5.417], [9.489, 0.274, 10.338], [5.726, 5.834, 7.675], [3.772, 0.63, 6.598], [7.73, 5.389, 2.794], [9.433, 3.697, 4.414], [4.207, 0.723, 9.571], [6.471, 7.096, 5.147], [2.215, 6.223, 0.391], [0.22, 6.553, 2.762]]}}, "run_times": ["a learned potential's quench at 7 K/ps in LAMMPS, 4 melts to a run, 4 runs (398 to 403 atoms): 2,662 to 3,819 s each on 4 vCPUs (AMD EPYC, Intel Xeon).", "a learned potential's quench of 6 small cells in LAMMPS (79 atoms): 216 s on 4 vCPUs (AMD EPYC).", "r²SCAN relaxation, 6 runs (79 to 82 atoms): 40 to 113 s each on 16 vCPUs (Intel Xeon).", "r²SCAN single point, 6 runs (79 to 82 atoms): 11 to 19 s each on 16 vCPUs (Intel Xeon).", "HSE06 single point, 6 runs (79 to 82 atoms): 12 to 52 s each on 16 vCPUs (AMD EPYC, Intel Xeon)."]}